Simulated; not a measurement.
{"formula": "Rb2Hf(PO4)2", "space_group": "P-3", "property": "orbital make-up of the electronic states", "method": {"name": "r²SCAN, with Löwdin's projections of the states", "program": "our DFT code", "known_error": "In our tests on 61 crystals, our DFT code and VASP agreed within 0.05 eV on a centre and 1 point on a share nine times in ten, but another choice of orbitals often changes a share by 10 to 60% of itself, and typically moves a centre by 0.1 eV, or by 0.3 for an early metal's d and 0.7 for a metal's p."}, "notes": ["Our DFT code projects the states on free atoms' orbitals, made orthogonal by Löwdin's method, and our own script averages over energy, so counts and shares are approximate.", "A shell's centre is the mean energy of the middle 80% of its filled states, over all its element's atoms, and its marks are the means around their 10% and 90% points. Its count includes its share of the bonds, so a formally empty shell has one too.", "What a shell has below the lowest energy that is counted, as in the 2s bands of N, O and F, is left out, so its count can be short.", "Energies are from the valence-band top, and states are counted down to −12 eV, or −17 for Rb 4p. A shell may have gaps between its marks, so its centre is a mean and needn't be a level. Weight in a distant band can pull a mark far out, and the centre too.", "The shares of the highest filled and the lowest empty state are means over any states that are degenerate with them. Those within 0.3 eV can differ, since a flatter band nearby can outweigh that state.", "These states are calculated without spin–orbit coupling, which would split Hf 5d and Rb 4p.", "The remaining notes are on the crystal's structure and ground state.", "The gap in r²SCAN is typically 20 to 30% too narrow, by our tests."], "caution": "Some of these results are doubtful; see the notes after them.", "structure": {"cell": {"a": 5.274, "c": 9.238}, "sites": [["Rb", "2d", "1/3", "2/3", 0.3464], ["Hf", "1a", 0, 0, 0], ["P", "2d", "1/3", "2/3", 0.8128], ["O", "2d", "1/3", "2/3", 0.6491], ["O", "6g", 0.1098, 0.3594, 0.8705]], "relaxed_in": "r²SCAN", "starting_structure": "a guess, made by putting other elements into another crystal's structure, and relaxing or resizing it with learned potentials"}, "values": {"filled_shells": {"Rb 4p": {"electrons_per_atom": 6.0, "centre_eV": -8.56, "lower_mark_eV": -8.7, "upper_mark_eV": -8.3}, "Hf 5d": {"electrons_per_atom": 1.7, "centre_eV": -3.93, "lower_mark_eV": -7.4, "upper_mark_eV": -1.2}, "P 3p": {"electrons_per_atom": 1.0, "centre_eV": -4.71, "lower_mark_eV": -6.5, "upper_mark_eV": -2.1}, "O 2p": {"electrons_per_atom": 5.1, "centre_eV": -2.4, "lower_mark_eV": -6.0, "upper_mark_eV": -0.2}}, "shares_within_0.3_eV_of_the_valence_band_top_percent": {"O 2p": 97, "the rest": 2}, "shares_within_0.3_eV_of_the_conduction_band_bottom_percent": {"O 2p": 2, "Hf 5d": 1, "the rest": 96}, "shares_of_the_highest_filled_state_percent": {"O 2p": 98, "Hf 5d": 1, "the rest": 1}, "shares_of_the_lowest_empty_state_percent": {"O 2p": 1, "Hf 5d": 1, "the rest": 99}}, "ground_state": {"method": "r²SCAN", "program": "our DFT code", "energy_above_hull_meV_per_atom": 0, "magnetic_order": "none"}, "notes_on_the_results": {"notes": ["The highest energy at which Rb 4p holds most of the states is −8.44 eV, and the next band begins 0.25 eV above that.", "The rest of the states lies in shells that aren't named, such as most elements' outer s, or in no orbital, as between the atoms. At the conduction-band bottom it is so large that the named shells are a poor description. Most metals' empty p shells aren't projected on, so their neighbours' counts and shares take in part of that weight."]}, "run_times": {"this_property": ["Our DFT code, r²SCAN single point with density of states (13 atoms, 108 k-points, 864-point k-mesh for the density of states): 11 s on 16 vCPUs (AMD EPYC)."]}}